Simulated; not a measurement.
{"series": "Wet etching by H₂O₂ with F⁻, as an oxidant, with 3 further water molecules: Ge–SiH₃, with H or SiH₃ on the centre", "what_changes": "the number of SiH₃ groups on the centre", "about": "These values are gathered from the members' own records, and the series may have further members that aren't given here. A pair of members is compared in the methods that have both. The methods disagree on it if two put it in opposite orders, each by more than any stated margin, and it's otherwise too close to tell if one is within that margin. Signs are counted likewise. A percentage is null where the mean size is within the margin. Agreement between methods doesn't show that they're right.", "quantities": [{"quantity": "the free-energy barrier at 25 °C, in kJ/mol, as the largest rise from the separate reactants, their complex or an intermediate", "methods_and_checks": ["Each cluster is a free molecule, whose name gives the bond that breaks after a dash, or as atoms 1 and 2 of its SMILES, and one step's rate isn't a film's etch rate. The functionals' values are def2-TZVPD single points by PySCF 2.15.1, in SMD water unless another continuum is named, on B3LYP-D4's structures, which a learned potential proposed, and with B3LYP-D4's vibrations. Any CCSD(T) is Psi4 1.11's DLPNO, with MP2's correction to the basis limit and ωB97M-V's solvation. The separate reactants are the cluster alone, and the etchant with its waters, each at 1 mol/L but for water, which is pure. Every method's barrier is along the path whose top is the lowest found by ωB97M-V, though it may start from a minimum beside that path, and every method's highest free energy is on that same path, which needn't be the lowest by the other methods. These calculations missed their check against measurements. ωB97M-V's barriers are 13 kJ/mol (17%) off on average for molecules in water, and order 49 of 53 clearly different pairs rightly, but its differences are about as far off as the measured ones are large. Against films' etch rates it's 27 kJ/mol (30%) off for Si, Ge and their compounds, and 44 (54%) too low for metals' oxides. It orders only 24 of 35 clear pairs of films rightly, and wrongly makes nitride faster than silica in dilute HF, and Ge slower than Si in H₂O₂.", "In our oxidations by peroxides, ωB97M-V is on average 14 kJ/mol (about 12% of the barrier) above CCSD(T) at 100 highest saddles whose O–O is over 1.7 Å, by up to 49, but on average level with it at 292 shorter ones. So a barrier with a long O–O is probably too high, and its choice between two mechanisms with unlike O–O lengths is unreliable.", "The products' complex is the lowest oxidised form that was found, which may lie further steps beyond the last saddle.", "The etchant's parts start together, and the cost of bringing them together from a dilute bath is left out."], "members": [{"member": "GeH₃–SiH₃", "note": "Oxidation in several steps. Its zero leaves out the coming together of F⁻ and H₂O₂ from a dilute bath, whose free energy is −6 kJ/mol by ωB97M-V at 1 mol/L, from three waters round each.", "ωB97M-V": 113.4, "PBE0-D3(BJ)": 110.4, "r²SCAN-D4": 77.3, "LC-ωPBE-D3(BJ)": 155.6, "ωB97M-V in C-PCM": 100.3}, {"member": "GeH₂(SiH₃)–SiH₃", "note": "Oxidation in several steps. Its zero leaves out the coming together of F⁻ and H₂O₂ from a dilute bath, whose free energy is −6 kJ/mol by ωB97M-V at 1 mol/L, from three waters round each.", "ωB97M-V": 112.1, "PBE0-D3(BJ)": 112.2, "r²SCAN-D4": 82.3, "LC-ωPBE-D3(BJ)": 156.1, "ωB97M-V in C-PCM": 102.4}, {"member": "GeH(SiH₃)₂–SiH₃", "note": "Oxidation in several steps. Its zero leaves out the coming together of F⁻ and H₂O₂ from a dilute bath, whose free energy is −6 kJ/mol by ωB97M-V at 1 mol/L, from three waters round each.", "ωB97M-V": 108.7, "PBE0-D3(BJ)": 104.6, "r²SCAN-D4": 73.6, "ωB97M-V in C-PCM": 106.2}, {"member": "Ge(SiH₃)₃–SiH₃", "note": "Oxidation in several steps. Its zero leaves out the coming together of F⁻ and H₂O₂ from a dilute bath, whose free energy is −6 kJ/mol by ωB97M-V at 1 mol/L, from three waters round each.", "ωB97M-V": 100.5, "PBE0-D3(BJ)": 99.6, "r²SCAN-D4": 70.0, "LC-ωPBE-D3(BJ)": 145.2, "ωB97M-V in C-PCM": 95.9}]}, {"quantity": "the path's highest free energy above the separate reactants at 25 °C, in kJ/mol", "methods_and_checks": ["Each cluster is a free molecule, whose name gives the bond that breaks after a dash, or as atoms 1 and 2 of its SMILES, and one step's rate isn't a film's etch rate. The functionals' values are def2-TZVPD single points by PySCF 2.15.1, in SMD water unless another continuum is named, on B3LYP-D4's structures, which a learned potential proposed, and with B3LYP-D4's vibrations. Any CCSD(T) is Psi4 1.11's DLPNO, with MP2's correction to the basis limit and ωB97M-V's solvation. The separate reactants are the cluster alone, and the etchant with its waters, each at 1 mol/L but for water, which is pure. Every method's barrier is along the path whose top is the lowest found by ωB97M-V, though it may start from a minimum beside that path, and every method's highest free energy is on that same path, which needn't be the lowest by the other methods. These calculations missed their check against measurements. ωB97M-V's barriers are 13 kJ/mol (17%) off on average for molecules in water, and order 49 of 53 clearly different pairs rightly, but its differences are about as far off as the measured ones are large. Against films' etch rates it's 27 kJ/mol (30%) off for Si, Ge and their compounds, and 44 (54%) too low for metals' oxides. It orders only 24 of 35 clear pairs of films rightly, and wrongly makes nitride faster than silica in dilute HF, and Ge slower than Si in H₂O₂.", "In our oxidations by peroxides, ωB97M-V is on average 14 kJ/mol (about 12% of the barrier) above CCSD(T) at 100 highest saddles whose O–O is over 1.7 Å, by up to 49, but on average level with it at 292 shorter ones. So a barrier with a long O–O is probably too high, and its choice between two mechanisms with unlike O–O lengths is unreliable.", "The products' complex is the lowest oxidised form that was found, which may lie further steps beyond the last saddle.", "The etchant's parts start together, and the cost of bringing them together from a dilute bath is left out."], "members": [{"member": "GeH₃–SiH₃", "ωB97M-V": 113.4, "PBE0-D3(BJ)": 110.4, "r²SCAN-D4": 77.3, "LC-ωPBE-D3(BJ)": 155.6, "ωB97M-V in C-PCM": 100.3}, {"member": "GeH₂(SiH₃)–SiH₃", "ωB97M-V": 112.1, "PBE0-D3(BJ)": 112.2, "r²SCAN-D4": 82.3, "LC-ωPBE-D3(BJ)": 156.1, "ωB97M-V in C-PCM": 102.4}, {"member": "GeH(SiH₃)₂–SiH₃", "ωB97M-V": 108.7, "PBE0-D3(BJ)": 104.6, "r²SCAN-D4": 73.6, "ωB97M-V in C-PCM": 106.2}, {"member": "Ge(SiH₃)₃–SiH₃", "ωB97M-V": 100.5, "PBE0-D3(BJ)": 99.6, "r²SCAN-D4": 70.0, "LC-ωPBE-D3(BJ)": 145.2, "ωB97M-V in C-PCM": 95.9}]}]}